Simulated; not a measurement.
{"formula": "La3AlCrSe7", "space_group": "P1", "property": "a calculation that gave no result", "of": {"calculation": "the electrons' response", "settings": {"functional": "hse06"}}, "method": {"name": "the electrons' response in HSE06, for the crystal as relaxed in r²SCAN+rVV10", "program": "dft"}, "notes": ["The remaining notes are on the crystal's structure and ground state.", "Without a U, the gap in r²SCAN+rVV10 of a compound with moments on an open d shell can be several times too narrow.", "r²SCAN+rVV10 can choose the wrong magnetic order, or give one to a crystal that really has none."], "caution": "The crystal's structure or ground state is in some doubt; see the notes after the results.", "structure": {"cell": {"a": 6.337, "b": 10.546, "c": 10.553, "alpha": 119.78, "beta": 90.26, "gamma": 90.37}, "sites": [["La", "1a", 0, 0, 0], ["La", "1a", 0, 0.9189, 0.5191], ["La", "1a", 0.0013, 0.521, 0.6042], ["La", "1a", 0.4968, 0.3763, 0.2295], ["La", "1a", 0.4996, 0.7721, 0.1458], ["La", "1a", 0.5015, 0.2922, 0.7494], ["Al", "1a", 0.4161, 0.8149, 0.7072], ["Al", "1a", 0.915, 0.4822, 0.042], ["Cr", "1a", 0.2889, 0.1483, 0.3767], ["Cr", "1a", 0.7908, 0.1494, 0.3763], ["Se", "1a", 0.0209, 0.2403, 0.6146], ["Se", "1a", 0.0426, 0.2878, 0.2833], ["Se", "1a", 0.0593, 0.9105, 0.2322], ["Se", "1a", 0.2723, 0.6677, 0.4683], ["Se", "1a", 0.2741, 0.0535, 0.7996], ["Se", "1a", 0.2739, 0.7249, 0.8562], ["Se", "1a", 0.2847, 0.4789, 0.0397], ["Se", "1a", 0.522, 0.385, 0.5203], ["Se", "1a", 0.5418, 0.0063, 0.4662], ["Se", "1a", 0.5584, 0.0547, 0.1413], ["Se", "1a", 0.7712, 0.2438, 0.954], ["Se", "1a", 0.7729, 0.5751, 0.8951], ["Se", "1a", 0.7738, 0.6281, 0.2805], ["Se", "1a", 0.7858, 0.8127, 0.7065]], "relaxed_in": "r²SCAN+rVV10", "starting_structure": "a guess, made by putting other elements into another crystal's structure, and relaxing or resizing it with learned potentials"}, "ground_state": {"method": "r²SCAN+rVV10", "program": "dft", "energy_above_hull_meV_per_atom": 0, "magnetic_order": "antiferromagnetic", "kind_of_order_is_decided_in_this_method": false}, "notes_on_the_results": {"notes": ["It was stopped before it finished.", "The remaining notes are on the crystal's structure and ground state.", "The crystal's relaxation began in space group P6_3 with 24 atoms in the primitive cell, and didn't keep that symmetry.", "The magnetic order is undecided, since the lowest states are too close to rank with confidence.", "The gap depends on the order: in r²SCAN+rVV10 and on the same k-points, another state, with a net moment of 4.0 μB per formula unit, has a gap that is 0.33 eV narrower.", "Against the structure on which the magnetic orders were first compared, the lowest one's relaxation shifts atoms by up to 0.13 Å."]}, "run_times": {"this_calculation": ["HSE06 single point (48 atoms, 8 k-points, spin-polarised): 10 min on 16 vCPUs (AMD EPYC).", "HSE06 DFPT permittivity and Born charges with their ground state, unfinished (48 atoms, 8 k-points, spin-polarised): 16 h on 32 vCPUs (AMD EPYC).", "Together these used 512 vCPU-hours."]}}